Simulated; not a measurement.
{"material": "amorphous Mg₅₉Si₄₁ oxynitride with 12% N", "family": "silicate, aluminate and oxynitride glasses", "design": {"Al": 0, "Mg": 59, "Sr": 0, "La": 0, "Y": 0, "Sc": 0, "Ta": 0, "Ti": 0, "nitrogen": 12}, "nominal_atomic_percent": {"Mg": 25.32, "Si": 17.59, "O": 50.23, "N": 6.85}, "method": "One small cell of this glass, which a learned potential quenched from the melt. r²SCAN in the DFT code relaxed the atoms without spin, in a cell whose volume the potential had set, and HSE06 was run on the result. A gap lies between a cell's highest filled and lowest empty levels at Γ, so tail and defect states count. The formation energy is from the elements' crystals and O₂ and N₂ molecules, with no correction. The quench is many orders of magnitude faster than any real melt's, and the glass has no hydrogen or pores, so a deposited film may be denser or lighter. This composition may crystallise, unmix or lose nitrogen when it is really melted.", "check_against_measurements": "None of these values has been checked against measurements.", "atoms_in_the_cell": {"Mg": 20, "N": 6, "O": 39, "Si": 14}, "shows_crystalline_order": false, "formation_energy_ev_per_atom": -2.622, "r2scan_gap_ev": 3.238, "hse06_gap_ev": 4.151, "relaxation": {"converged": true, "steps": 7, "energy_change_ev": -0.107, "largest_force_left_ev_per_angstrom": 0.057}, "structure_from_the_learned_potential": {"cubic_cell_side_angstrom": 9.814, "positions_angstrom": {"Mg": [[4.14, 6.544, 0.892], [4.532, 3.535, 4.562], [4.299, 6.155, 6.045], [5.496, 7.583, 3.908], [9.752, 9.182, 8.774], [7.524, 9.527, 0.596], [9.333, 7.369, 2.025], [2.076, 8.232, 5.377], [3.057, 2.296, 1.794], [2.329, 1.186, 7.133], [8.619, 7.01, 5.46], [7.096, 4.997, 6.793], [9.642, 1.526, 1.248], [5.587, 3.944, 9.649], [4.686, 0.27, 5.157], [4.545, 1.284, 9.462], [8.48, 6.588, 8.986], [6.552, 2.135, 2.172], [1.427, 5.005, 1.584], [0.579, 4.586, 5.11]], "N": [[3.331, 2.77, 8.05], [2.88, 7.352, 7.13], [5.896, 9.808, 3.5], [3.417, 0.184, 1.767], [6.049, 2.347, 8.313], [7.494, 6.95, 7.15]], "O": [[1.099, 5.519, 3.47], [8.131, 8.041, 3.756], [1.659, 4.964, 7.983], [3.11, 4.903, 4.995], [1.356, 8.02, 2.09], [6.951, 9.697, 7.462], [3.296, 5.455, 2.256], [4.73, 2.027, 5.872], [3.595, 0.043, 8.069], [1.141, 0.19, 0.272], [5.389, 8.266, 5.874], [2.485, 0.375, 5.066], [2.99, 7.969, 0.02], [8.334, 2.168, 6.882], [0.456, 0.328, 6.939], [7.219, 5.043, 9.664], [9.517, 5.536, 0.904], [5.879, 5.782, 4.549], [1.964, 3.505, 0.465], [8.41, 1.013, 9.239], [3.952, 5.085, 9.382], [8.278, 4.904, 5.066], [8.142, 0.558, 2.267], [5.781, 0.237, 0.736], [3.333, 7.287, 4.234], [5.241, 4.423, 6.769], [7.556, 5.401, 2.512], [6.377, 3.355, 3.755], [5.232, 7.835, 8.433], [0.696, 6.494, 5.938], [5.166, 7.773, 1.976], [1.045, 1.521, 2.772], [8.447, 0.555, 4.87], [8.564, 8.064, 0.368], [3.066, 2.588, 3.741], [0.713, 2.332, 5.277], [4.913, 2.705, 1.167], [0.426, 7.313, 8.38], [8.282, 3.097, 1.414]], "Si": [[2.155, 9.044, 1.137], [3.64, 8.27, 8.328], [7.045, 4.81, 3.944], [1.853, 1.623, 4.133], [7.393, 1.384, 8.018], [8.155, 4.675, 1.149], [2.728, 4.082, 8.93], [6.349, 8.164, 7.222], [1.432, 6.513, 7.442], [4.981, 9.404, 2.01], [9.369, 1.289, 5.976], [4.838, 2.883, 7.235], [7.646, 9.626, 3.633], [2.71, 5.856, 3.714]]}}, "structure_relaxed_by_dft": {"cubic_cell_side_angstrom": 9.814, "positions_angstrom": {"Mg": [[4.164, 6.56, 0.868], [4.534, 3.508, 4.564], [4.242, 6.155, 6.042], [5.492, 7.567, 3.908], [9.749, 9.174, 8.808], [7.493, 9.508, 0.592], [9.326, 7.377, 2.012], [2.094, 8.23, 5.358], [3.062, 2.324, 1.794], [2.314, 1.17, 7.176], [8.64, 7.005, 5.434], [7.009, 5.071, 6.668], [9.622, 1.521, 1.265], [5.582, 3.967, 9.668], [4.726, 0.244, 5.208], [4.544, 1.301, 9.488], [8.47, 6.587, 8.996], [6.546, 2.117, 2.134], [1.453, 5.089, 1.536], [0.622, 4.574, 5.087]], "N": [[3.327, 2.765, 8.056], [2.871, 7.366, 7.136], [5.902, 9.769, 3.533], [3.41, 0.202, 1.791], [6.036, 2.356, 8.335], [7.508, 6.959, 7.136]], "O": [[1.111, 5.524, 3.449], [8.168, 8.039, 3.739], [1.65, 4.971, 7.966], [3.096, 4.882, 4.979], [1.35, 8.012, 2.075], [6.9, 9.701, 7.442], [3.314, 5.479, 2.246], [4.747, 2.015, 5.876], [3.633, 0.046, 8.069], [1.145, 0.203, 0.276], [5.362, 8.223, 5.887], [2.482, 0.366, 5.08], [2.99, 7.988, 0.025], [8.316, 2.153, 6.865], [0.442, 0.323, 6.962], [7.219, 5.054, 9.689], [9.519, 5.547, 0.885], [5.945, 5.783, 4.584], [1.965, 3.542, 0.466], [8.385, 0.977, 9.225], [3.948, 5.101, 9.352], [8.311, 4.894, 5.052], [8.128, 0.539, 2.259], [5.789, 0.301, 0.802], [3.353, 7.259, 4.251], [5.201, 4.416, 6.757], [7.581, 5.406, 2.51], [6.385, 3.352, 3.746], [5.239, 7.822, 8.46], [0.717, 6.497, 5.922], [5.175, 7.786, 1.968], [1.001, 1.482, 2.808], [8.485, 0.517, 4.872], [8.554, 8.069, 0.367], [3.059, 2.571, 3.742], [0.725, 2.329, 5.3], [4.897, 2.743, 1.175], [0.413, 7.304, 8.378], [8.287, 3.095, 1.411]], "Si": [[2.151, 9.064, 1.156], [3.647, 8.274, 8.339], [7.069, 4.795, 3.927], [1.851, 1.6, 4.136], [7.369, 1.386, 8.012], [8.18, 4.67, 1.144], [2.724, 4.087, 8.919], [6.335, 8.148, 7.227], [1.426, 6.525, 7.442], [4.975, 9.415, 2.032], [9.374, 1.283, 5.986], [4.832, 2.872, 7.236], [7.656, 9.617, 3.626], [2.723, 5.844, 3.702]]}}, "run_times": ["a learned potential's quench at 7 K/ps in LAMMPS, 4 melts to a run, 4 runs (399 to 403 atoms): 3,781 to 5,409 s each on 4 vCPUs (AMD EPYC).", "a learned potential's quench of 6 small cells in LAMMPS (79 atoms): 324 s on 4 vCPUs (AMD EPYC).", "r²SCAN relaxation, 6 runs (77 to 84 atoms): 18 to 43 s each on 16 vCPUs (AMD EPYC, Intel Xeon).", "r²SCAN single point, 6 runs (77 to 84 atoms): 7 to 10 s each on 16 vCPUs (AMD EPYC, Intel Xeon).", "HSE06 single point, 6 runs (77 to 84 atoms): 13 to 25 s each on 16 vCPUs (AMD EPYC)."]}